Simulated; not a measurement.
{"series": "Competing phases: a (111) superlattice of perovskite SrTiO₃ and LaAlO₃, stress-free", "what_changes": "the number of planes of each", "about": "These values are gathered from the members' own records, and the series may have further members that aren't given here. A pair of members is compared in the methods that have both. The methods disagree on it if two put it in opposite orders, each by more than any stated margin, and it's otherwise too close to tell if one is within that margin. Signs are counted likewise. A percentage is null where the mean size is within the margin. Agreement between methods doesn't show that they're right.", "quantities": [{"quantity": "its energy over the compounds into which it could split, in meV per formula unit", "methods_and_checks": ["DFT in VASP at 0 K, in small ordered cells, from structures that the learned potential PET-MAD proposed. Each functional has its own relaxations, but for HSE06, which is on the r²SCAN+rVV10 structures. For such cells it has no check against measurements."], "members": [{"member": "3 and 1", "r²SCAN+rVV10": 23.7, "PBEsol": 19.3, "LDA": 15.1, "HSE06": 33.4}, {"member": "1 and 1", "r²SCAN+rVV10": 40.7, "PBEsol": 39.2, "LDA": 30.4, "HSE06": 51.2}, {"member": "2 and 2", "r²SCAN+rVV10": 33.7, "PBEsol": 25.4, "LDA": 23.2, "HSE06": 40.4}], "agreement": {"margin": 1.5, "all methods": {"on_each_member's_sign": {"agree": 3, "disagree": 0}, "on_each_pair's_order": {"agree": 3, "disagree": 0}}, "PBEsol against r²SCAN+rVV10": {"on_each_member's_sign": {"agree": 3, "disagree": 0}, "on_each_pair's_order": {"agree": 3, "disagree": 0}, "mean_difference": -4.73, "mean_absolute_difference_as_percent_of_the_mean_size": 14.5, "mean_absolute_difference_in_changes_between_members_as_percent_of_their_mean_size": 40.0}, "LDA against r²SCAN+rVV10": {"on_each_member's_sign": {"agree": 3, "disagree": 0}, "on_each_pair's_order": {"agree": 3, "disagree": 0}, "mean_difference": -9.8, "mean_absolute_difference_as_percent_of_the_mean_size": 30.0, "mean_absolute_difference_in_changes_between_members_as_percent_of_their_mean_size": 11.2}, "HSE06 against r²SCAN+rVV10": {"on_each_member's_sign": {"agree": 3, "disagree": 0}, "on_each_pair's_order": {"agree": 3, "disagree": 0}, "mean_difference": 8.97, "mean_absolute_difference_as_percent_of_the_mean_size": 27.4, "mean_absolute_difference_in_changes_between_members_as_percent_of_their_mean_size": 22.4}}}]}